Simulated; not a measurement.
{"material": "Fm-3m LaN(100) on Fm-3m CaO(100)", "family": "junctions of semiconductors and insulators", "design": {"substrate": "CaO", "film": "LaN", "fit": 1}, "method": "One abrupt interface between two stoichiometric slabs in vacuum, at 0 K, with the film strained to the substrate. Indices are on the axes of each space group's standard setting. Each crystal was relaxed beforehand in r²SCAN+rVV10 in VASP. The learned potential PET-MAD ranked its faces and endings, and with D3 chose the arrangement, and but for magnetic metals and some other magnets set the film's thinning and inner displacements and each slab's far face, which DFT holds as they are. r²SCAN+rVV10 in our DFT code (PAW, 480 eV, dipole correction) relaxed up to 6 Å on each side of the interface, and the same atoms of each slab alone, for up to three pairs of endings. The values are those of the pair with the highest work of separation less the cost of its two cuts, which is the potential's less what the bare slabs gain in DFT. Band edges are those of the unstrained bulk crystals in HSE06, plus any spin–orbit shift from r²SCAN in VASP, lined up by the atoms' potentials in each slab's middle, and followed to the interface along any field there.", "check_against_measurements": {"summary": "The valence offsets were compared with published measurements on 103 pairs, whatever face was measured, and the conduction offsets on 40, many of them derived from measured gaps. They were 0.91 and 0.93 eV off (root mean square). Half of the valence offsets were within 0.38 eV, but 19 missed by over 1 eV, and the worst by 3.9 eV. Sorted afterwards, those with a face that is said to be made neutral by a partly filled plane, or with a warning of a field, did no better than predicting no change, and those with a gap of over 6 eV were about 1.2 eV off. The work and the dipole are unchecked. About a fifth of the library was added after this comparison: most of its magnets, ordered alloys and semimetals, every crystal of over 24 atoms, and those with Pr, Nd or a noble gas.", "properties": {"valence offset": {"bar": "missed, with a mean error in a change of 0.92 eV, against a bar of 0.35 and 1.76 for predicting no change", "least_change_taken_as_resolved": "0.95 eV"}, "conduction offset": {"bar": "missed, with a mean error in a change of 0.70 eV, against a bar of 0.35 and 1.42 for predicting no change", "least_change_taken_as_resolved": "0.95 eV"}}}, "known_limit": "Our DFT code often warns that a k-mesh, which is shifted off Γ, lacks the crystal's symmetry. For 107 bulk crystals with that warning, the HSE06 gaps were within 0.1 eV of VASP's. Its effect on the slabs is untested.", "warnings": ["Nothing tests how far the two crystals would react in time, or whether this interface could be grown. Other faces, endings or oxygen contents can give very different values."], "substrate": {"formula": "CaO", "space_group": "Fm-3m", "lattice_lengths_A": [4.793, 4.793, 4.793], "face": "(100)", "cells_in_the_ending": 1, "outer_planes_before_relaxing": "CaO, CaO at 2.4 Å", "on_the_relaxed_bare_face": "each element's outermost atom lies at a depth of 0.0 Å for Ca and 0.0 Å for O", "hse06_gap_eV": 5.31, "r2scan_rvv10_gap_without_spin_orbit_coupling_eV": 4.16, "spin_orbit_coupling_included": false, "bare_ionisation_energy_eV": 5.2, "bare_electron_affinity_eV": -0.12}, "film": {"formula": "LaN", "space_group": "Fm-3m", "lattice_lengths_A": [5.29, 5.29, 5.29], "face": "(100)", "cells_in_the_ending": 1, "outer_planes_before_relaxing": "LaN, LaN at 2.6 Å", "on_the_relaxed_bare_face": "each element's outermost atom lies at a depth of 0.0 Å for La and 0.1 Å for N", "note": "The lattice lengths are the unstrained crystal's, and the bare levels the strained film's.", "hse06_gap_eV": 0.64, "r2scan_rvv10_gap_without_spin_orbit_coupling_eV": 0.13, "spin_orbit_coupling_included": true, "bare_ionisation_energy_eV": 3.52, "bare_electron_affinity_eV": 2.88}, "fit": "4 cells of LaN(100) on 5 of CaO(100), with [01-1] along [01-3], in 57.4 Å² and 152 atoms; the film is strained by +1.3% and +1.3% in the plane and −0.5% along its normal", "values": {"valence_offset_eV": 2.3, "conduction_offset_eV": -2.37, "work_of_separation_J_per_m2": 0.58, "shortest_distance_across_A": 2.78, "interface_dipole_eV": 0.62, "alignment": "straddling (type I), with the lower conduction edge in LaN and the higher valence edge in LaN"}, "standard_errors": {}, "definitions": {"valence_offset_eV": "The film's valence edge less the substrate's.", "conduction_offset_eV": "The film's conduction edge less the substrate's.", "work_of_separation_J_per_m2": "The energy to part the interface into two relaxed slabs, with the film still strained.", "shortest_distance_across_A": "The shortest distance between an atom of the substrate and one of the film.", "interface_dipole_eV": "How far joining raises the film's levels against the substrate's, from where a common vacuum level puts them."}, "search": ["the learned potential PET-MAD, with D3's dispersion, relaxed 32 placings, and has a work of separation of 0.70 J/m² for this one", "CaO ends, before relaxing and in one cell of its face, in CaO, CaO at 2.4 Å", "LaN ends, before relaxing and in one cell of its face, in LaN, LaN at 2.6 Å"], "other_endings": [], "bonding": "shortest distance across 2.78 Å (La–O, the film's atom first); contacts within 1.17 times their covalent radii and 0.7 Å of both atoms' shortest: La–O 5.2 per nm² at 2.78–2.99 Å, N–Ca 1.7 per nm² at 2.81 Å, La–Ca 10.4 per nm² at 3.20–3.56 Å", "structure": {"cell_A": [[3.389, 6.778, 0.0], [-6.778, 3.389, 0.0], [0.0, 0.0, 53.76]], "symbols": "Ca O Ca O Ca O Ca O Ca O Ca O Ca O Ca O Ca O Ca O Ca O Ca O Ca O Ca O Ca O Ca O Ca O Ca O Ca O Ca O Ca O Ca O Ca O Ca O Ca O Ca O Ca O Ca O Ca O Ca O Ca O Ca O Ca O Ca O Ca O Ca O Ca O Ca O Ca O Ca O La N La N La N La N La N La N La N La N La N La N La N La N La N La N La N La N La N La N La N La N La N La N La N La N La N La N La N La N La N La N La N La N La N La N La N La N", "substrate_atoms": 80, "positions_from_the_learned_potential_A": [[-1.69, 5.08, 6.76], [-3.39, 3.39, 6.79], [-3.39, 3.39, 9.13], [-1.7, 5.08, 9.14], [-1.69, 5.08, 11.52], [-3.39, 3.39, 11.52], [-3.39, 3.39, 13.92], [-1.69, 5.08, 13.92], [-1.69, 5.08, 16.31], [-3.39, 3.39, 16.31], [-3.39, 3.39, 18.71], [-1.69, 5.08, 18.71], [-1.72, 5.09, 21.12], [-3.41, 3.41, 21.12], [-3.47, 3.4, 23.5], [-1.74, 5.02, 23.62], [-1.69, 8.47, 6.76], [-3.39, 6.78, 6.79], [-3.39, 6.78, 9.13], [-1.7, 8.47, 9.14], [-1.69, 8.47, 11.52], [-3.39, 6.78, 11.52], [-3.39, 6.78, 13.92], [-1.69, 8.47, 13.92], [-1.69, 8.47, 16.31], [-3.39, 6.78, 16.31], [-3.39, 6.78, 18.71], [-1.69, 8.47, 18.71], [-1.67, 8.45, 21.11], [-3.36, 6.79, 21.12], [-3.34, 6.89, 23.64], [-1.6, 8.47, 23.51], [-5.08, 5.08, 6.76], [-3.39, 10.16, 6.79], [-3.39, 10.17, 9.13], [-5.08, 5.08, 9.14], [-5.08, 5.08, 11.52], [-6.78, 3.39, 11.52], [-6.78, 3.39, 13.92], [-5.08, 5.08, 13.92], [-5.08, 5.08, 16.31], [-6.78, 3.39, 16.31], [3.39, 6.78, 18.71], [-5.08, 5.08, 18.71], [-5.06, 5.13, 21.1], [-6.75, 3.4, 21.08], [-6.73, 3.46, 23.32], [-5.14, 5.21, 23.47], [1.7, 5.08, 6.76], [-0.0, 3.39, 6.79], [0.0, 3.39, 9.13], [1.69, 5.08, 9.14], [1.69, 5.08, 11.52], [0.0, 3.39, 11.52], [0.0, 3.39, 13.92], [1.69, 5.08, 13.92], [1.69, 5.08, 16.31], [0.0, 3.39, 16.31], [0.0, 3.39, 18.71], [1.69, 5.08, 18.71], [1.71, 5.07, 21.1], [-0.02, 3.41, 21.12], [-0.12, 3.33, 23.44], [1.81, 5.14, 23.45], [-1.69, 1.69, 6.76], [-0.0, 6.78, 6.79], [0.0, 6.78, 9.13], [-1.7, 1.69, 9.14], [-1.69, 1.69, 11.52], [0.0, 6.78, 11.52], [0.0, 6.78, 13.92], [-1.69, 1.69, 13.92], [-1.69, 1.69, 16.31], [0.0, 6.78, 16.31], [0.0, 6.78, 18.71], [-1.69, 1.69, 18.71], [-1.73, 1.69, 21.06], [-0.01, 6.73, 21.11], [0.09, 6.67, 23.5], [-1.73, 1.62, 23.32], [-0.51, 8.05, 47.0], [-1.36, 2.11, 46.91], [-1.35, 2.12, 44.5], [-0.52, 8.05, 44.58], [-0.51, 8.05, 41.92], [-1.36, 2.11, 41.92], [-1.36, 2.11, 39.29], [-0.51, 8.05, 39.29], [-0.51, 8.05, 36.66], [-1.36, 2.11, 36.66], [-1.36, 2.11, 34.03], [-0.51, 8.05, 34.03], [-0.51, 8.05, 31.4], [-1.36, 2.11, 31.4], [-1.34, 2.11, 28.8], [-0.58, 8.09, 28.82], [-0.76, 8.15, 26.3], [-1.02, 2.33, 26.41], [-2.2, 4.66, 47.0], [0.34, 5.49, 46.91], [0.34, 5.51, 44.5], [-2.21, 4.66, 44.58], [-2.21, 4.66, 41.92], [0.34, 5.5, 41.92], [0.34, 5.5, 39.29], [-2.21, 4.66, 39.29], [-2.21, 4.66, 36.66], [0.34, 5.5, 36.66], [0.34, 5.5, 34.03], [-2.21, 4.66, 34.03], [-2.21, 4.66, 31.4], [0.34, 5.5, 31.4], [0.29, 5.5, 28.85], [-2.15, 4.68, 28.84], [-2.0, 4.63, 26.29], [0.28, 5.91, 26.38], [2.88, 6.35, 47.0], [-4.75, 3.8, 46.91], [-4.74, 3.81, 44.5], [2.87, 6.36, 44.58], [2.88, 6.35, 41.92], [-4.75, 3.81, 41.92], [-4.75, 3.81, 39.29], [2.88, 6.35, 39.29], [2.88, 6.35, 36.66], [-4.75, 3.81, 36.66], [-4.75, 3.81, 34.03], [2.88, 6.35, 34.03], [2.88, 6.35, 31.4], [-4.75, 3.81, 31.4], [-4.72, 3.78, 28.86], [2.81, 6.34, 28.75], [2.61, 6.28, 26.35], [-4.41, 3.84, 26.4], [1.19, 2.96, 47.0], [-3.05, 7.19, 46.91], [-3.05, 7.2, 44.5], [1.18, 2.97, 44.58], [1.18, 2.96, 41.92], [-3.05, 7.2, 41.92], [-3.05, 7.2, 39.29], [1.18, 2.96, 39.29], [1.18, 2.96, 36.66], [-3.05, 7.2, 36.66], [-3.05, 7.2, 34.03], [1.18, 2.96, 34.03], [1.18, 2.96, 31.4], [-3.05, 7.2, 31.4], [-3.09, 7.17, 28.84], [1.24, 2.91, 28.82], [-5.42, 6.07, 26.3], [-3.14, 7.29, 26.33]], "relaxed_positions_A": [[-1.69, 5.08, 6.76], [-3.39, 3.39, 6.79], [-3.39, 3.39, 9.13], [-1.7, 5.08, 9.14], [-1.69, 5.08, 11.52], [-3.39, 3.39, 11.52], [-3.39, 3.39, 13.92], [-1.69, 5.08, 13.92], [-1.69, 5.08, 16.31], [-3.39, 3.39, 16.31], [-3.39, 3.39, 18.71], [-1.69, 5.08, 18.71], [-1.72, 5.09, 21.12], [-3.41, 3.41, 21.11], [-3.47, 3.4, 23.49], [-1.74, 5.03, 23.57], [-1.69, 8.47, 6.76], [-3.39, 6.78, 6.79], [-3.39, 6.78, 9.13], [-1.7, 8.47, 9.14], [-1.69, 8.47, 11.52], [-3.39, 6.78, 11.52], [-3.39, 6.78, 13.92], [-1.69, 8.47, 13.92], [-1.69, 8.47, 16.31], [-3.39, 6.78, 16.31], [-3.39, 6.78, 18.71], [-1.69, 8.47, 18.71], [-1.68, 8.45, 21.1], [-3.37, 6.79, 21.11], [-3.34, 6.88, 23.63], [-1.63, 8.48, 23.49], [-5.08, 5.08, 6.76], [-3.39, 10.16, 6.79], [-3.39, 10.17, 9.13], [-5.08, 5.08, 9.14], [-5.08, 5.08, 11.52], [-6.78, 3.39, 11.52], [-6.78, 3.39, 13.92], [-5.08, 5.08, 13.92], [-5.08, 5.08, 16.31], [-6.78, 3.39, 16.31], [3.39, 6.78, 18.71], [-5.08, 5.08, 18.71], [-5.06, 5.13, 21.1], [-6.75, 3.39, 21.07], [-6.75, 3.44, 23.32], [-5.14, 5.18, 23.46], [1.7, 5.08, 6.76], [-0.0, 3.39, 6.79], [0.0, 3.39, 9.13], [1.69, 5.08, 9.14], [1.69, 5.08, 11.52], [0.0, 3.39, 11.52], [0.0, 3.39, 13.92], [1.69, 5.08, 13.92], [1.69, 5.08, 16.31], [0.0, 3.39, 16.31], [0.0, 3.39, 18.71], [1.69, 5.08, 18.71], [1.7, 5.06, 21.1], [-0.02, 3.4, 21.11], [-0.1, 3.33, 23.44], [1.78, 5.11, 23.43], [-1.69, 1.69, 6.76], [-0.0, 6.78, 6.79], [0.0, 6.78, 9.13], [-1.7, 1.69, 9.14], [-1.69, 1.69, 11.52], [0.0, 6.78, 11.52], [0.0, 6.78, 13.92], [-1.69, 1.69, 13.92], [-1.69, 1.69, 16.31], [0.0, 6.78, 16.31], [0.0, 6.78, 18.71], [-1.69, 1.69, 18.71], [-1.73, 1.69, 21.07], [-0.01, 6.74, 21.1], [0.08, 6.67, 23.49], [-1.74, 1.63, 23.33], [-0.49, 8.05, 47.11], [-1.34, 2.1, 47.03], [-1.34, 2.11, 44.61], [-0.5, 8.05, 44.7], [-0.49, 8.04, 42.04], [-1.34, 2.11, 42.04], [-1.34, 2.11, 39.41], [-0.49, 8.04, 39.41], [-0.49, 8.04, 36.78], [-1.34, 2.11, 36.78], [-1.34, 2.11, 34.15], [-0.49, 8.04, 34.15], [-0.49, 8.04, 31.51], [-1.34, 2.11, 31.51], [-1.32, 2.1, 28.85], [-0.59, 8.09, 28.87], [-0.78, 8.15, 26.33], [-0.98, 2.37, 26.47], [-2.19, 4.66, 47.11], [0.35, 5.49, 47.03], [0.36, 5.5, 44.61], [-2.19, 4.66, 44.7], [-2.19, 4.65, 42.04], [0.35, 5.5, 42.04], [0.35, 5.5, 39.41], [-2.19, 4.65, 39.41], [-2.19, 4.65, 36.78], [0.35, 5.5, 36.78], [0.35, 5.5, 34.15], [-2.19, 4.65, 34.15], [-2.19, 4.65, 31.51], [0.35, 5.5, 31.51], [0.3, 5.5, 28.9], [-2.11, 4.67, 28.9], [-1.96, 4.59, 26.31], [0.28, 5.94, 26.44], [2.9, 6.35, 47.11], [-4.73, 3.8, 47.03], [-4.72, 3.81, 44.61], [2.89, 6.35, 44.7], [2.9, 6.35, 42.04], [-4.73, 3.81, 42.04], [-4.73, 3.81, 39.41], [2.9, 6.35, 39.41], [2.9, 6.35, 36.78], [-4.73, 3.81, 36.78], [-4.73, 3.81, 34.15], [2.9, 6.35, 34.15], [2.9, 6.35, 31.51], [-4.73, 3.81, 31.51], [-4.7, 3.77, 28.92], [2.81, 6.33, 28.75], [2.59, 6.27, 26.35], [-4.34, 3.86, 26.45], [1.2, 2.96, 47.11], [-3.03, 7.19, 47.03], [-3.03, 7.2, 44.61], [1.2, 2.96, 44.7], [1.2, 2.96, 42.04], [-3.03, 7.2, 42.04], [-3.03, 7.2, 39.41], [1.2, 2.96, 39.41], [1.2, 2.96, 36.78], [-3.03, 7.2, 36.78], [-3.03, 7.2, 34.15], [1.2, 2.96, 34.15], [1.2, 2.96, 31.51], [-3.03, 7.2, 31.51], [-3.07, 7.17, 28.9], [1.27, 2.87, 28.88], [-5.38, 6.04, 26.31], [-3.14, 7.34, 26.39]], "largest_force_eV_per_A": 0.052}, "run_times": ["structure search with the learned potential PET-MAD and D3 (152 atoms): 227 s on 16 vCPUs (AMD EPYC).", "r²SCAN+rVV10 potentials and edges of a bulk crystal in our DFT code, 2 runs (2 atoms): 3 to 4 s each on 16 vCPUs (AMD EPYC).", "HSE06 band edges of a bulk crystal in our DFT code, 2 runs (2 atoms): 4 to 9 s each on 16 vCPUs (AMD EPYC).", "r²SCAN+rVV10 relaxation of a slab in our DFT code, 3 runs (72 to 152 atoms): 39 to 339 s each on 16 vCPUs (AMD EPYC, Intel Xeon).", "r²SCAN+rVV10 single point of a slab in our DFT code, 3 runs (72 to 152 atoms): 41 to 542 s each on 16 vCPUs (AMD EPYC, Intel Xeon)."]}